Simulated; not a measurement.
{"kind": "a ferroelectric domain wall in a random alloy", "material": "Al₀.₆₆₇Sc₀.₁₆₇B₀.₁₆₇N", "phase": "wurtzite (P6₃mc), whose non-polar parent has flat hexagonal layers. That phase is assumed, and needn't be the stable one, nor switch in practice", "condition": "on its own relaxed lattice", "wall": "180° wall on (10-10), the zigzag inversion boundary IDB*", "method": "Plane-wave PAW DFT at 0 K, with no applied field and no zero-point energy, in the DFT code, whose builds are named with the runs below. The main method is r²SCAN+rVV10, on whose forces the structures were relaxed. The periodic cell has 216 sites and two walls, and is 24 Å long. The learned potential PET-MAD proposed some starts and steps.", "no_result": "On relaxing in r²SCAN+rVV10, even a single domain didn't stay polar throughout. In its two polarities, 3 and 1 of its 54 rows went nearly halfway to reversing, or further.", "run_times": ["r²SCAN+rVV10 relaxation of the unit cell, with starts or steps proposed by the learned potential PET-MAD, and its Berry phases (4 atoms): 26 s on 8 vCPUs (AMD EPYC).", "r²SCAN+rVV10 relaxations and elastic bands of a clean wall in the DFT code, with starts or steps proposed by the learned potential PET-MAD (36 atoms): 259 s on 8 vCPUs (AMD EPYC).", "r²SCAN+rVV10 single points, with a search for lower electronic states (36 atoms): 39 s on 8 vCPUs (AMD EPYC).", "r²SCAN+rVV10 relaxations of the alloy's two single domains, in the DFT code, with starts or steps proposed by the learned potential PET-MAD (216 atoms): 588 s on 16 vCPUs (AMD EPYC)."]}